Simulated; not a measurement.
{"series": "Local modes of C_S–v_S(0) across hosts", "what_changes": "the host", "about": "These values are gathered from the members' own records, and the series may have further members that aren't given here. A pair of members is compared in the methods that have both. The methods disagree on it if two put it in opposite orders, each by more than any stated margin, and it's otherwise too close to tell if one is within that margin. Signs are counted likewise. A percentage is null where the mean size is within the margin. Agreement between methods doesn't show that they're right.", "quantities": [{"quantity": "the harmonic wavenumber of the highest local vibrational mode of the defect's light atoms and their neighbours, in cm⁻¹", "methods_and_checks": ["Plane-wave PAW DFT in VASP, by finite displacements, in cells of 64 to 224 sites. Each method relaxes the defect itself, on one fixed lattice. A mode counts as local only outside the host's phonon bands, so a defect with none may still vibrate faster than one whose mode lies in a gap between them. Another method's value is for the mode that is highest in r²SCAN, though it may not be that method's own highest. It's r²SCAN's value times their ratio, which may be from a smaller cell or fewer k-points. A small v is a vacancy. For modes of heavier atoms, r²SCAN passed a check against 45 measured lines in semiconductors, with none in an oxide. It found no mode for one. Its harmonic values of the rest were 2.0% off on average and 9% at worst, and its changes between defects in one host were 8% off, with the right sign in 269 of the 270 that were over 3%. HSE06 was about 2% off, and PBEsol and RPBE 3 to 4% too low."], "members": [{"member": "bulk 2H-MoS₂", "note": "In r²SCAN it lies 55% above the host's phonon bands. The light atom with the largest share is C (93%), which is nearest to Mo at 1.96 Å and Mo at 1.96 Å.", "r²SCAN": 739.0, "HSE06": 746.0, "PBEsol": 721.0, "RPBE": 717.0}, {"member": "bulk 2H-WS₂", "note": "In r²SCAN it lies 75% above the host's phonon bands. The light atom with the largest share is C (96%), which is nearest to W at 1.96 Å and W at 1.97 Å.", "r²SCAN": 785.0, "HSE06": 792.0, "PBEsol": 766.0, "RPBE": 761.0}], "agreement": {"margin": 10.0, "all methods": {"on_each_member's_sign": {"agree": 2, "disagree": 0}, "on_each_pair's_order": {"agree": 1, "disagree": 0}}, "HSE06 against r²SCAN": {"on_each_member's_sign": {"agree": 2, "disagree": 0}, "on_each_pair's_order": {"agree": 1, "disagree": 0}, "mean_difference": 7.0, "mean_absolute_difference_as_percent_of_the_mean_size": 0.9, "mean_absolute_difference_in_changes_between_members_as_percent_of_their_mean_size": 0.0}, "PBEsol against r²SCAN": {"on_each_member's_sign": {"agree": 2, "disagree": 0}, "on_each_pair's_order": {"agree": 1, "disagree": 0}, "mean_difference": -18.5, "mean_absolute_difference_as_percent_of_the_mean_size": 2.4, "mean_absolute_difference_in_changes_between_members_as_percent_of_their_mean_size": 2.2}, "RPBE against r²SCAN": {"on_each_member's_sign": {"agree": 2, "disagree": 0}, "on_each_pair's_order": {"agree": 1, "disagree": 0}, "mean_difference": -23.0, "mean_absolute_difference_as_percent_of_the_mean_size": 3.0, "mean_absolute_difference_in_changes_between_members_as_percent_of_their_mean_size": 4.3}}}]}